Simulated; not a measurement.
{"reaction": "Al(CH3)3 + F → Al(CH2)(CH3)2 + HF", "what": "Abstraction in the gas: F takes H from C.", "about": "One reaction of two uncharged molecules in the gas. The first is a precursor for atomic layer or chemical vapour deposition, a fragment of one or the product of its earlier exchanges, and the other a co-reactant, etchant, by-product or radical that it may meet. Such reactions run where doses overlap, and are only analogues of those on a surface. The reaction was listed by rule, so the same pair may react faster in another way, and its molecules may never have been made. Each is taken as a monomer, though some, such as BH3 and many of Al's, dimerise. Formulas show which atoms are joined, and no multiple bonds.", "method": {"program": "PySCF 2.15.1, in Gaussian basis sets with density fitting. Elements beyond Kr have scalar-relativistic core potentials, and lighter ones no relativity.", "search": "The learned potential OrbMol-v2 searched each molecule's shapes, conformers and spins. It sought the path from random guesses with the bonds half made, and by drawing the free molecules together, and followed each saddle down on both sides. Isomers of one complex are taken to interconvert freely.", "structures": "The lowest few forms of each molecule and the lowest path's saddles were relaxed in ωB97X-D3(BJ), in def2-TZVP with def2-SVP on C and H. So were that path's intermediates, and the reactants' complex and the deepest one where the potential binds them by over 34 kJ/mol, in one whole spin. That functional also gave the harmonic vibrations (by finite differences), the dipoles, the Mayer bond orders and the Hirshfeld charges, whose free atoms are spherical, spin-restricted Hartree–Fock ones.", "energies": "Single points on those structures in def2-TZVPD, with no counterpoise correction. ωB97M-V is the main method, and each molecule has the spin that is lowest in it. Open shells are unrestricted, and so is a singlet saddle, pair's complex or molecule with a partly filled d shell, where ωB97X-D3(BJ) finds that lower. Those states were tested for stability only in that functional, from which the others start. The d⁰ molecules of Cr, Ru and Os were tested too, unless a doubt says otherwise, but are taken as open shells only where all four functionals prefer that by 8 kJ/mol or more, since exact exchange favours it. Other singlet molecules are restricted and untested. r²SCAN has no exact exchange, and usually puts barriers too low. Spin–orbit coupling is left out, but for the levels of free O, OH and halogen atoms, which are from separate first-order PBE0 runs in our DFT code.", "CCSD(T)": "On restricted Hartree–Fock orbitals with a frozen core, in def2-TZVPP, plus MP2's change on going to def2-QZVPP. It isn't extrapolated to a complete basis. Transition metals' outer s and p shells, and the d shells of Ga to Br and In to I, are correlated in these valence bases with no counterpoise correction, which overbinds their saddles and complexes (by up to 26 kJ/mol, or 39%, in a few tests in MP2).", "thermal_terms": "Ideal gases at 1 bar, of rigid rotors with unscaled harmonic vibrations, each in one conformer. The entropy of modes under about 100 cm⁻¹ is damped by Grimme's formula. All the methods share these terms."}, "known_errors": ["Against measurements on small molecules, ωB97M-V missed three of our five marks. Its reaction enthalpies are off by 7 kJ/mol on average (8%) in 27 cases with no transition metal, which passed, and by 20 (24%) in 14 with one, which missed. Its 16 rates of abstraction are off threefold on average, which passed. Its 12 other rates are off twentyfold, and their changes between like cases by 106%, which missed. The worst are its only two of transition metals: Ti(NMe2)4 with NH3 is ten million times too slow, for no known reason, and Fe(CO)4 with H2, which changes spin, 20,000 times too fast. Its 20 activation energies are off by 7 kJ/mol (42%), which missed. In that order CCSD(T), which lacks that Ti case, is off by 6%, 16%, elevenfold, eightfold and 21%. Four more cases have no calculated rate. Nearly all the rates are of silanes and germanes, and none is of Mo, W, Ru, Rh or Ir, nor of an exchange between centres, a silylation, an addition to an oxo or a transfer of O.", "In 47 random cases with a rate, most of them small, a separate search from other random starts gave one over ten times higher in 1 (2%), by 300,000 times, and over ten times lower in 2.", "DFT refines only the potential's lowest saddle for a stage, unless that fails. "], "molecules": {"Al(CH3)3": {"spin": "singlet", "reacting_bonds": ["C–H 1.10 Å, order 0.94"], "dipole_D": 0.01, "symmetry_number": 6}, "F": {"spin": "doublet", "dipole_D": 0.0, "symmetry_number": 1}, "Al(CH2)(CH3)2": {"spin": "doublet", "charges_e": ["Al +0.56"], "dipole_D": 0.17, "symmetry_number": 2}, "HF": {"spin": "singlet", "reacting_bonds": ["F–H 0.93 Å, order 0.97"], "charges_e": ["F -0.22"], "dipole_D": 1.9, "symmetry_number": 1}}, "reaction_enthalpy_at_298_K_kJ_mol": {"ωB97M-V": -150.0, "PW6B95-D3(BJ)": -149.4, "PBE0-D3(BJ)": -149.7, "r²SCAN-D4": -161.2, "CCSD(T)": -158.3, "range": "11.8 kJ/mol, 8% of their mean size", "signs": "agree"}, "of_which_zero_point_kJ_mol": -8.0, "reaction_entropy_at_298_K_J_mol_K": 23.6, "ωB97M-V_reaction_free_energy_at_1_bar_kJ_mol": {"100 °C": -159.1, "200 °C": -162.1, "300 °C": -165.2, "400 °C": -168.4}, "paths": [{"whole_spin": "doublet", "tries": 312, "path": "The lowest found, which DFT didn't confirm whole, so it has no rate. A lower one may exist.", "stages": [{"no_saddle_in_DFT": "The potential has one between the reactants' complex and the products' complex. DFT converged no saddle from it.", "electronic_energy_of_the_potentials_saddle_over_the_free_reactants_kJ_mol": {"ωB97M-V": -176.8, "PW6B95-D3(BJ)": -179.0, "PBE0-D3(BJ)": -182.4, "r²SCAN-D4": -205.4, "range": "28.6 kJ/mol, 15% of their mean size", "signs": "agree"}}], "lowest_complexes_found": [{"what": "the reactants' complex", "enthalpy_over_the_free_reactants_at_298_K_kJ_mol": {"ωB97M-V": -346.3, "PW6B95-D3(BJ)": -351.8, "PBE0-D3(BJ)": -344.8, "r²SCAN-D4": -371.9, "range": "27.1 kJ/mol, 8% of their mean size", "signs": "agree"}, "entropy_at_298_K_J_mol_K": -99.9, "parting": ["C–H 1.09 Å, order 0.95"], "forming": ["F–H 3.01 Å, order 0.00"], "other_bonds_between_the_two": ["Al–F 1.68 Å, order 1.03"], "charge_on_the_first_reactants_atoms_e": 0.33, "spin_on_them": 0.98}]}], "notes_on_the_results": {"doubts": ["At 100 °C and 1 bar a complex's free energy in ωB97M-V is 150 kJ/mol under both the free reactants' and the products'. So once collisions have cooled it the pair can be held there."]}, "run_times": ["search over shapes, conformers and spins, with the learned potential OrbMol-v2, 3 runs (2 to 13 atoms): 12 to 34 s each on 4 vCPUs (AMD EPYC).", "ωB97X-D3(BJ) relaxations and vibrations, and single points in four functionals, in PySCF, 4 runs (1 to 13 atoms): 7 to 320 s each on 4 vCPUs (AMD EPYC, Intel Xeon).", "search for a reaction's path, with the learned potential OrbMol-v2, 2 runs (14 atoms): 272 to 328 s each on 16 vCPUs (AMD EPYC, Intel Xeon).", "ωB97X-D3(BJ) saddle search and vibrations, and single points in four functionals, in PySCF (14 atoms): 4,741 s on 8 vCPUs (AMD EPYC).", "ωB97X-D3(BJ) relaxation of a complex, its vibrations, and single points in four functionals, in PySCF (14 atoms): 427 s on 8 vCPUs (AMD EPYC).", "CCSD(T) in a triple-zeta basis, and MP2 in that and a quadruple-zeta one, in PySCF, 2 runs (12 to 13 atoms): 398 to 1,495 s each on 8 vCPUs (AMD EPYC).", "CCSD(T) in a triple-zeta basis, and MP2 in that and a quadruple-zeta one, in PySCF, 2 runs (1 to 2 atoms): 4 to 5 s each on 4 vCPUs (AMD EPYC, Intel Xeon)."]}